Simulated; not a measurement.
{"formula": "Cs2TlSb", "space_group": "Imm2", "property": "band gap", "method": {"name": "HSE06, without phonons or spin–orbit coupling, but for the values that name the coupling", "program": "dft", "known_error": "In our tests on 27 semiconductors to which it gave under 1 eV, HSE06 missed the measured gap by 0.2 eV on average."}, "notes": ["HSE06's band edges were sought on its k-mesh, at points where the ground state's bands lie at or near their edges, and where its own levels pointed to a narrower gap. So a place that symmetry doesn't fix is usually taken from those bands, and is only rough.", "The change that spin–orbit coupling makes to the gap is from HSE06 made self-consistent with it.", "In our tests on 16 gaps under 4 eV, HSE06 with the coupling was 0.2 eV narrower than measured on average, and it can be 1 eV narrower in an ionic crystal.", "Coordinates of k are in the reciprocal axes of the conventional cell.", "The remaining notes are on the crystal's structure and ground state.", "The ground state's two gaps alone don't show whether spin–orbit coupling has inverted the bands."], "caution": "The crystal's structure or ground state is in some doubt; see the notes after the results.", "values": {"band_gap_eV": 0.43, "gap_type": "indirect", "valence_top_at": "near k = (0.15, 0, 1)", "conduction_bottom_at": "near k = (0.41, 0, 0)", "least_direct_gap_eV": 0.89, "least_direct_gap_at": "near k = (0.01, 0.55, 0)", "band_gap_with_spin_orbit_eV": 0.3, "least_direct_gap_with_spin_orbit_eV": 0.61}, "structure": {"cell": {"a": 4.616, "b": 6.274, "c": 12.111}, "sites": [["Cs", "2a", 0, 0, 0], ["Cs", "2b", 0, 0.5, 0.1875], ["Tl", "2a", 0, 0, 0.4162], ["Sb", "2b", 0, 0.5, 0.7606]], "relaxed_in": "r²SCAN+rVV10", "starting_structure": "a guess, made by putting other elements into another crystal's structure, and relaxing or resizing it with learned potentials"}, "ground_state": {"method": "r²SCAN+rVV10", "program": "dft", "energy_above_hull_meV_per_atom": 0, "band_gap_eV": 0.21, "band_gap_with_spin_orbit_eV": 0.11, "magnetic_order": "none"}, "notes_on_the_results": {"notes": ["The remaining notes are on the crystal's structure and ground state.", "Learned potentials relaxed some other structures of this formula and put them higher, and DFT didn't calculate them, so one may still be lower."]}, "run_times": {"this_property": ["HSE06 single point with band energies, 6 runs (4 atoms): from 18 s (135 k-points, bands at 15 k-points) to 29 s (135 k-points, bands at 14 k-points) on 16 vCPUs, summing to 2.4 min.", "HSE06+SOC single point with band energies, 4 runs (4 atoms, 72 k-points): from 1.9 min (bands at 15 k-points) to 3.8 min (bands at 5 k-points) on 16 vCPUs (Intel Xeon), summing to 12 min.", "Together these used 3.8 vCPU-hours."]}}